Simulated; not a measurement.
{"formula": "Ba3CaRhO6", "space_group": "R-3c", "property": "infrared spectrum", "method": {"name": "PBEsol+U (U = 3.5 eV on Rh), from the harmonic vibrations at Γ and the Born charges", "program": "dft", "known_error": "In our tests of r²SCAN on 200 measured infrared and Raman lines of 41 crystals, half of the frequencies were within 1.6% and nine in ten within 7%, soft ones worst, but no intensity was compared with a measurement; none of those tests was on a magnet or was in PBEsol+U."}, "notes": ["By symmetry, the optical modes are 4A1g + 10Eg, seen in Raman spectra alone; 6A2u + 11Eu, seen in infrared spectra alone; and 5A1u + 6A2g, seen in neither.", "Only a few kinds of bond are examined in naming a mode's motion, so it may also stretch others.", "The magnetic order has less symmetry than the atoms, and the modes are averaged over its domains, so any splitting that it causes is left out.", "The lines are at their harmonic, transverse frequencies. Stability away from Γ wasn't calculated. Intensities are areas, averaged over directions and for a mole of the formula as it's written. A relative one has the largest as 100, and is null where symmetry forbids the line. Brackets give the direction of the field that is absorbed. Only the main shares of the kinetic energy are given.", "The remaining notes are on the crystal's structure and ground state.", "r²SCAN can choose the wrong magnetic order, or give one to a crystal that really has none."], "caution": "Some of these results are doubtful; see the notes after them.", "structure": {"cell": {"a": 10.241, "c": 11.7}, "sites": [["Ba", "18e", 0.3634, 0, 0.25], ["Ca", "6a", 0, 0, 0.25], ["Rh", "6b", 0, 0, 0], ["O", "36f", 0.0186, 0.168, 0.3943]], "relaxed_in": "r²SCAN", "starting_structure": "a guess, made by putting other elements into another crystal's structure, and relaxing or resizing it with learned potentials"}, "values": {"infrared_active_lines": 17, "strongest_line_cm-1": 441, "its_intensity_km_per_mol": 1739, "total_intensity_km_per_mol": 8062, "highest_polar_longitudinal_frequency_cm-1": 559, "lines": [{"frequency_cm-1": 88, "symmetry": "A2g", "relative_intensity": null, "raman_active": false, "kinetic_energy": "Ba 99%"}, {"frequency_cm-1": 89, "symmetry": "A1g", "relative_intensity": null, "raman_active": true, "kinetic_energy": "Ba 99%"}, {"frequency_cm-1": 89, "symmetry": "Eu (⊥ c)", "relative_intensity": 0, "raman_active": false, "kinetic_energy": "Ba 99%"}, {"frequency_cm-1": 90, "symmetry": "Eg", "relative_intensity": null, "raman_active": true, "kinetic_energy": "Ba 98%"}, {"frequency_cm-1": 92, "symmetry": "A2u (∥ c)", "relative_intensity": 0, "raman_active": false, "kinetic_energy": "Ba 97%"}, {"frequency_cm-1": 105, "symmetry": "Eg", "relative_intensity": null, "raman_active": true, "kinetic_energy": "Ba 85%"}, {"frequency_cm-1": 120, "symmetry": "A2u (∥ c)", "relative_intensity": 10, "raman_active": false, "kinetic_energy": "Ba 38%, Rh 31%, O 16%"}, {"frequency_cm-1": 122, "symmetry": "A2g", "relative_intensity": null, "raman_active": false, "kinetic_energy": "Ba 91%"}, {"frequency_cm-1": 123, "symmetry": "Eu (⊥ c)", "relative_intensity": 2, "raman_active": false, "kinetic_energy": "Ba 75%, Rh 18%"}, {"frequency_cm-1": 126, "symmetry": "A1u", "relative_intensity": null, "raman_active": false, "kinetic_energy": "Ba 97%"}, {"frequency_cm-1": 127, "symmetry": "Eg", "relative_intensity": null, "raman_active": true, "kinetic_energy": "Ba 90%"}, {"frequency_cm-1": 153, "symmetry": "Eu (⊥ c)", "relative_intensity": 52, "raman_active": false, "kinetic_energy": "Rh 47%, O 29%, Ba 23%", "motion": "shifts RhO₆ groups"}, {"frequency_cm-1": 161, "symmetry": "Eu (⊥ c)", "relative_intensity": 22, "raman_active": false, "kinetic_energy": "Rh 36%, Ba 35%, O 27%", "motion": "shifts RhO₆ groups"}, {"frequency_cm-1": 184, "symmetry": "A2g", "relative_intensity": null, "raman_active": false, "kinetic_energy": "O 99%", "motion": "turns RhO₆ groups"}, {"frequency_cm-1": 187, "symmetry": "Eg", "relative_intensity": null, "raman_active": true, "kinetic_energy": "O 38%, Ca 37%, Ba 25%"}, {"frequency_cm-1": 192, "symmetry": "A1u", "relative_intensity": null, "raman_active": false, "kinetic_energy": "Rh 69%, O 28%", "motion": "shifts RhO₆ groups"}, {"frequency_cm-1": 198, "symmetry": "A1g", "relative_intensity": null, "raman_active": true, "kinetic_energy": "O 100%", "motion": "turns RhO₆ groups"}, {"frequency_cm-1": 222, "symmetry": "Eu (⊥ c)", "relative_intensity": 0, "raman_active": false, "kinetic_energy": "Ca 80%"}, {"frequency_cm-1": 245, "symmetry": "Eg", "relative_intensity": null, "raman_active": true, "kinetic_energy": "O 95%", "motion": "turns RhO₆ groups"}, {"frequency_cm-1": 245, "symmetry": "A2g", "relative_intensity": null, "raman_active": false, "kinetic_energy": "Ca 60%, O 31%"}, {"frequency_cm-1": 246, "symmetry": "A2u (∥ c)", "relative_intensity": 0, "raman_active": false, "kinetic_energy": "O 99%", "motion": "bends RhO₆ groups"}, {"frequency_cm-1": 269, "symmetry": "A1u", "relative_intensity": null, "raman_active": false, "kinetic_energy": "O 100%", "motion": "bends RhO₆ groups"}, {"frequency_cm-1": 284, "symmetry": "Eg", "relative_intensity": null, "raman_active": true, "kinetic_energy": "O 69%, Ca 30%"}, {"frequency_cm-1": 290, "symmetry": "A2u (∥ c)", "relative_intensity": 57, "raman_active": false, "kinetic_energy": "Ca 70%, O 20%"}, {"frequency_cm-1": 316, "symmetry": "Eu (⊥ c)", "relative_intensity": 14, "raman_active": false, "kinetic_energy": "O 83%, Rh 16%", "motion": "bends RhO₆ groups"}, {"frequency_cm-1": 329, "symmetry": "Eg", "relative_intensity": null, "raman_active": true, "kinetic_energy": "O 92%", "motion": "bends RhO₆ groups"}, {"frequency_cm-1": 334, "symmetry": "Eu (⊥ c)", "relative_intensity": 8, "raman_active": false, "kinetic_energy": "O 89%", "motion": "bends RhO₆ groups"}, {"frequency_cm-1": 348, "symmetry": "Eu (⊥ c)", "relative_intensity": 0, "raman_active": false, "kinetic_energy": "O 98%", "motion": "bends RhO₆ groups"}, {"frequency_cm-1": 354, "symmetry": "Eg", "relative_intensity": null, "raman_active": true, "kinetic_energy": "O 97%", "motion": "bends RhO₆ groups"}, {"frequency_cm-1": 376, "symmetry": "A2g", "relative_intensity": null, "raman_active": false, "kinetic_energy": "O 68%, Ca 32%", "motion": "bends RhO₆ groups"}, {"frequency_cm-1": 383, "symmetry": "Eu (⊥ c)", "relative_intensity": 13, "raman_active": false, "kinetic_energy": "O 91%", "motion": "bends RhO₆ groups"}, {"frequency_cm-1": 389, "symmetry": "A2u (∥ c)", "relative_intensity": 64, "raman_active": false, "kinetic_energy": "O 75%, Rh 22%", "motion": "bends RhO₆ groups"}, {"frequency_cm-1": 419, "symmetry": "A1g", "relative_intensity": null, "raman_active": true, "kinetic_energy": "O 100%", "motion": "bends RhO₆ groups"}, {"frequency_cm-1": 441, "symmetry": "Eu (⊥ c)", "relative_intensity": 100, "raman_active": false, "kinetic_energy": "O 73%, Rh 25%", "motion": "stretches Rh–O antisymmetrically"}, {"frequency_cm-1": 443, "symmetry": "A2u (∥ c)", "relative_intensity": 44, "raman_active": false, "kinetic_energy": "O 74%, Rh 19%", "motion": "stretches Rh–O antisymmetrically"}, {"frequency_cm-1": 451, "symmetry": "Eg", "relative_intensity": null, "raman_active": true, "kinetic_energy": "O 100%", "motion": "stretches Rh–O antisymmetrically"}, {"frequency_cm-1": 459, "symmetry": "A1u", "relative_intensity": null, "raman_active": false, "kinetic_energy": "O 79%, Rh 21%", "motion": "bends RhO₆ groups"}, {"frequency_cm-1": 471, "symmetry": "A1u", "relative_intensity": null, "raman_active": false, "kinetic_energy": "O 92%", "motion": "stretches Rh–O antisymmetrically"}, {"frequency_cm-1": 475, "symmetry": "Eg", "relative_intensity": null, "raman_active": true, "kinetic_energy": "O 98%", "motion": "stretches Rh–O antisymmetrically"}, {"frequency_cm-1": 482, "symmetry": "Eu (⊥ c)", "relative_intensity": 76, "raman_active": false, "kinetic_energy": "O 82%, Rh 17%", "motion": "stretches Rh–O antisymmetrically"}, {"frequency_cm-1": 531, "symmetry": "A2g", "relative_intensity": null, "raman_active": false, "kinetic_energy": "O 100%", "motion": "stretches Rh–O symmetrically"}, {"frequency_cm-1": 552, "symmetry": "A1g", "relative_intensity": null, "raman_active": true, "kinetic_energy": "O 100%", "motion": "stretches Rh–O symmetrically"}]}, "ground_state": {"method": "r²SCAN", "program": "dft", "energy_above_hull_meV_per_atom": 0, "magnetic_order": "ferromagnetic", "kind_of_order_is_decided_in_this_method": false}, "notes_on_the_results": {"notes": ["Those differ slightly, which adds to the error of any difference between the runs, and can by itself fail a check.", "In r²SCAN the gap is under 0.3 eV, so the crystal was relaxed again in PBEsol+U, with a U of 3.5 eV on Rh. These results are for that crystal, and the structure that is given is the one from which it began. The new cell is 2.8% smaller, and its gap on the k-mesh is 0.38 eV.", "The Born charges, as means over directions and each element's atoms, are 2.91 for Ba, 2.25 for Ca, 3.12 for Rh and −2.35 for O. A line's dipole needn't follow from the mean Born charges, since their principal values run from 2.23 to 3.58 for Ba, from 1.42 to 3.92 for Ca and from −3.46 to −1.77 for O.", "The remaining notes are on the crystal's structure and ground state.", "The magnetic order is undecided, since the lowest states are too close to rank with confidence.", "A distortion to a lower symmetry strains the crystal by up to 0.7% and shifts atoms by up to 0.04 Å, which is averaged out in the structure that is given.", "Without a U, the gap in r²SCAN of a compound with moments on an open d shell can be several times too narrow.", "The ground state leaves out spin–orbit coupling, which is strong on Rh, and can change or remove the moments, and with them the order and any gap."]}, "run_times": {"this_property": ["PBEsol+U single point, 8 runs (22 atoms, spin-polarised): from 15 s (16 k-points, light settings) to 39 s (32 k-points) on 4 vCPUs (AMD EPYC), summing to 3.3 min.", "PBEsol+U single point (22 atoms, 128 k-points, spin-polarised): 25 s on 16 vCPUs (AMD EPYC).", "PBEsol+U search for the lowest filling of the orbitals, 2 runs (22 atoms, 8 k-points, spin-polarised, light settings): 17 s to 3.3 min each on 4 vCPUs (AMD EPYC).", "PBEsol+U single point, 2 runs (22 atoms, spin-polarised): 37 s (16 k-points, light settings) and 82 s (32 k-points) on 4 vCPUs (AMD EPYC).", "PBEsol+U relaxation, 2 runs (22 atoms, spin-polarised): 27 s (128 k-points, 2 steps) and 31 s (54 k-points, 8 steps) on 16 vCPUs (AMD EPYC).", "PBEsol+U single point with band energies, 2 runs (22 atoms, 128 k-points, spin-polarised): 20 s (bands at 5 k-points) and 40 s (bands at 130 k-points) on 16 vCPUs (AMD EPYC).", "PBEsol+U DFPT Γ-point phonons, permittivity and Born charges with their ground state (22 atoms, 128 k-points, further k-points of its own for the field's response, spin-polarised): 8.9 min on 16 vCPUs (AMD EPYC).", "Together these used 3.6 vCPU-hours."]}}